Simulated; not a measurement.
{"material": "Fm-3m CrN(100) on Fm-3m MgO(100)", "family": "junctions of semiconductors and insulators", "design": {"substrate": "MgO", "film": "CrN", "fit": 1}, "method": "One abrupt interface between two stoichiometric slabs in vacuum, at 0 K, with the film strained to the substrate. Indices are on the axes of each space group's standard setting. Each crystal was relaxed beforehand in r²SCAN+rVV10 in VASP. The learned potential PET-MAD ranked its faces and endings, and with D3 chose the arrangement, and but for magnetic metals and some other magnets set the film's thinning and inner displacements and each slab's far face, which DFT holds as they are. r²SCAN+rVV10 in our DFT code (PAW, 480 eV, dipole correction) relaxed up to 6 Å on each side of the interface, and the same atoms of each slab alone, for up to three pairs of endings. The values are those of the pair with the highest work of separation less the cost of its two cuts, which is the potential's less what the bare slabs gain in DFT. Band edges are those of the unstrained bulk crystals in HSE06, plus any spin–orbit shift from r²SCAN in VASP, lined up by the atoms' potentials in each slab's middle, and followed to the interface along any field there.", "check_against_measurements": {"summary": "The valence offsets were compared with published measurements on 103 pairs, whatever face was measured, and the conduction offsets on 40, many of them derived from measured gaps. They were 0.91 and 0.93 eV off (root mean square). Half of the valence offsets were within 0.38 eV, but 19 missed by over 1 eV, and the worst by 3.9 eV. Sorted afterwards, those with a face that is said to be made neutral by a partly filled plane, or with a warning of a field, did no better than predicting no change, and those with a gap of over 6 eV were about 1.2 eV off. The work and the dipole are unchecked. About a fifth of the library was added after this comparison: most of its magnets, ordered alloys and semimetals, every crystal of over 24 atoms, and those with Pr, Nd or a noble gas.", "properties": {"valence offset": {"bar": "missed, with a mean error in a change of 0.92 eV, against a bar of 0.35 and 1.76 for predicting no change", "least_change_taken_as_resolved": "0.95 eV"}, "conduction offset": {"bar": "missed, with a mean error in a change of 0.70 eV, against a bar of 0.35 and 1.42 for predicting no change", "least_change_taken_as_resolved": "0.95 eV"}}}, "known_limit": "Our DFT code often warns that a k-mesh, which is shifted off Γ, lacks the crystal's symmetry. For 107 bulk crystals with that warning, the HSE06 gaps were within 0.1 eV of VASP's. Its effect on the slabs is untested.", "warnings": ["Real CrN has another antiferromagnetic order than this one.", "HSE06 can miss a magnet's gap by over 1 eV. It makes those of iron(III)'s and chromium(III)'s oxides too wide, and those of manganese(II)'s compounds too narrow.", "Nothing tests how far the two crystals would react in time, or whether this interface could be grown. Other faces, endings or oxygen contents can give very different values."], "substrate": {"formula": "MgO", "space_group": "Fm-3m", "lattice_lengths_A": [4.185, 4.185, 4.185], "face": "(100)", "cells_in_the_ending": 1, "outer_planes_before_relaxing": "MgO, MgO at 2.1 Å", "on_the_relaxed_bare_face": "each element's outermost atom lies at a depth of 0.0 Å for O and 0.0 Å for Mg", "hse06_gap_eV": 6.69, "r2scan_rvv10_gap_without_spin_orbit_coupling_eV": 5.78, "spin_orbit_coupling_included": false, "bare_ionisation_energy_eV": 6.32, "bare_electron_affinity_eV": -0.37}, "film": {"formula": "CrN", "space_group": "Fm-3m", "lattice_lengths_A": [4.15, 4.15, 4.15], "face": "(100)", "cells_in_the_ending": 1, "outer_planes_before_relaxing": "Cr₂N₂, Cr₂N₂ at 2.1 Å", "on_the_relaxed_bare_face": "each element's outermost atom lies at a depth of 0.0 Å for N and 0.1 Å for Cr", "space_group_note": "The group is that without the spins. The cell was relaxed in a magnetic order of lower symmetry.", "note": "The lattice lengths are the unstrained crystal's, and the bare levels the strained film's.", "hse06_gap_eV": 1.62, "r2scan_rvv10_gap_without_spin_orbit_coupling_eV": 0.29, "spin_orbit_coupling_included": false, "bare_ionisation_energy_eV": 4.97, "bare_electron_affinity_eV": 3.36}, "fit": "1 cell of CrN(100) on 2 of MgO(100), with [011] along [011], in 17.5 Å² and 80 atoms; the film is strained by +2.6% and −0.9% in the plane and −1.0% along its normal", "values": {"valence_offset_eV": 3.24, "conduction_offset_eV": -1.83, "work_of_separation_J_per_m2": 2.98, "shortest_distance_across_A": 2.11, "interface_dipole_eV": 1.9, "alignment": "straddling (type I), with the lower conduction edge in CrN and the higher valence edge in CrN"}, "standard_errors": {}, "definitions": {"valence_offset_eV": "The film's valence edge less the substrate's.", "conduction_offset_eV": "The film's conduction edge less the substrate's.", "work_of_separation_J_per_m2": "The energy to part the interface into two relaxed slabs, with the film still strained.", "shortest_distance_across_A": "The shortest distance between an atom of the substrate and one of the film.", "interface_dipole_eV": "How far joining raises the film's levels against the substrate's, from where a common vacuum level puts them."}, "search": ["the learned potential PET-MAD, with D3's dispersion, relaxed 32 placings, and has a work of separation of 3.31 J/m² for this one", "MgO ends, before relaxing and in one cell of its face, in MgO, MgO at 2.1 Å", "CrN ends, before relaxing and in one cell of its face, in Cr₂N₂, Cr₂N₂ at 2.1 Å", "the potential has no spin, and was given Al in place of Cr", "in the search, magnetic CrN kept its bulk's structure throughout"], "other_endings": [], "bonding": "shortest distance across 2.11 Å (N–Mg, the film's atom first); contacts within 1.17 times their covalent radii and 0.7 Å of both atoms' shortest: N–Mg 11.4 per nm² at 2.11 Å, Cr–O 11.4 per nm² at 2.13 Å", "magnetism": ["bulk CrN is antiferromagnetic, with 2.8 µB on Cr, which came lowest from 3 collinear starts in VASP's r²SCAN before it was relaxed, by 23 meV for each magnetic atom; longer and non-collinear orders weren't tried, and the real crystal's may differ", "in our DFT code's spheres, which differ from VASP's, its magnetic atoms nearest the interface have 2.4 µB on Cr, against 2.3 µB on Cr at the bare face; inside the slab they have 2.4 µB on Cr", "CrN's cells are counted as magnetic ones, and its slab's moments needn't cancel", "with spins started as in the bulk, the joined cell has 0.0 µB, and its parts 0.0"], "moments_of_the_structures_atoms_bohr_magnetons": [-0.0, 0.0, -0.0, 0.0, 0.0, 0.0, -0.0, 0.0, 0.0, -0.0, -0.0, -0.0, 0.0, -0.0, -0.0, 0.0, 0.0, 0.01, -0.0, 0.0, 0.0, -0.0, -0.0, -0.0, 0.0, -0.0, -0.0, 0.0, 0.0, 0.0, -0.0, 0.0, 0.0, -0.0, -0.0, -0.01, 2.42, 0.0, -2.42, -0.0, 2.35, 0.04, -2.35, -0.04, 2.36, -0.0, -2.36, 0.0, 2.36, -0.0, -2.36, 0.0, 2.36, 0.0, -2.36, -0.0, 2.36, 0.0, -2.36, -0.0, 2.36, 0.0, -2.36, -0.0, 2.36, -0.0, -2.36, 0.0, 2.37, -0.0, -2.37, 0.0, 2.34, -0.01, -2.34, 0.01, 2.36, 0.0, -2.36, -0.0], "structure": {"cell_A": [[2.959, 0.0, 0.0], [0.0, 5.918, 0.0], [0.0, 0.0, 53.76]], "symbols": "Mg O Mg O Mg O Mg O Mg O Mg O Mg O Mg O Mg O Mg O Mg O Mg O Mg O Mg O Mg O Mg O Mg O Mg O Cr N Cr N Cr N Cr N Cr N Cr N Cr N Cr N Cr N Cr N Cr N Cr N Cr N Cr N Cr N Cr N Cr N Cr N Cr N Cr N Cr N Cr N", "substrate_atoms": 36, "positions_from_the_learned_potential_A": [[2.96, 5.92, 7.22], [1.48, 1.48, 7.2], [1.48, 1.48, 9.31], [2.96, 5.92, 9.33], [2.96, 2.96, 11.4], [1.48, 1.48, 11.42], [1.48, 1.48, 13.5], [0.0, 2.96, 13.5], [0.0, 0.0, 15.6], [1.48, 1.48, 15.6], [1.48, 1.48, 17.69], [2.96, 0.0, 17.69], [0.0, 0.0, 19.78], [1.48, 1.48, 19.78], [1.48, 1.48, 21.88], [0.0, 5.92, 21.87], [0.0, 5.92, 23.98], [1.48, 1.48, 23.97], [2.96, 2.96, 7.22], [1.48, 4.44, 7.2], [1.48, 4.44, 9.31], [2.96, 2.96, 9.33], [2.96, 5.92, 11.4], [1.48, 4.44, 11.42], [1.48, 4.44, 13.5], [2.96, 5.92, 13.5], [0.0, 2.96, 15.6], [1.48, 4.44, 15.6], [1.48, 4.44, 17.69], [2.96, 2.96, 17.69], [0.0, 2.96, 19.78], [1.48, 4.44, 19.78], [1.48, 4.44, 21.88], [0.0, 2.96, 21.87], [0.0, 2.96, 23.98], [1.48, 4.44, 23.97], [1.48, 5.5, 46.56], [0.0, 4.02, 46.56], [1.48, 2.54, 46.56], [0.0, 1.06, 46.56], [0.0, 3.91, 44.5], [1.48, 2.43, 44.5], [0.0, 0.95, 44.5], [1.48, 5.39, 44.5], [1.48, 2.33, 42.45], [0.0, 0.85, 42.45], [1.48, 5.29, 42.45], [0.0, 3.81, 42.45], [0.0, 0.74, 40.4], [1.48, 5.18, 40.4], [0.0, 3.7, 40.4], [1.48, 2.22, 40.4], [1.48, 5.07, 38.35], [0.0, 3.59, 38.35], [1.48, 2.11, 38.35], [0.0, 0.63, 38.35], [0.0, 3.49, 36.29], [1.48, 2.01, 36.29], [0.0, 0.53, 36.29], [1.48, 4.96, 36.29], [1.48, 1.9, 34.24], [0.0, 0.42, 34.24], [1.48, 4.86, 34.24], [0.0, 3.38, 34.24], [0.0, 0.31, 32.19], [1.48, 4.75, 32.19], [0.0, 3.27, 32.19], [1.48, 1.79, 32.19], [1.48, 4.64, 30.14], [0.0, 3.16, 30.14], [1.48, 1.68, 30.14], [0.0, 0.2, 30.14], [0.0, 3.06, 28.09], [1.48, 1.58, 28.09], [0.0, 0.1, 28.09], [1.48, 4.54, 28.09], [1.48, 1.47, 26.03], [0.0, 5.91, 26.03], [1.48, 4.43, 26.03], [0.0, 2.95, 26.03]], "relaxed_positions_A": [[2.96, 5.92, 7.22], [1.48, 1.48, 7.2], [1.48, 1.48, 9.31], [2.96, 5.92, 9.33], [2.96, 2.96, 11.4], [1.48, 1.48, 11.42], [1.48, 1.48, 13.5], [0.0, 2.96, 13.5], [0.0, 0.0, 15.6], [1.48, 1.48, 15.6], [1.48, 1.48, 17.69], [2.96, 0.0, 17.69], [-0.0, -0.0, 19.78], [1.48, 1.48, 19.78], [1.48, 1.48, 21.87], [-0.0, 5.92, 21.88], [-0.0, 5.92, 23.98], [1.48, 1.48, 23.97], [2.96, 2.96, 7.22], [1.48, 4.44, 7.2], [1.48, 4.44, 9.31], [2.96, 2.96, 9.33], [2.96, 5.92, 11.4], [1.48, 4.44, 11.42], [1.48, 4.44, 13.5], [2.96, 5.92, 13.5], [0.0, 2.96, 15.6], [1.48, 4.44, 15.6], [1.48, 4.44, 17.69], [2.96, 2.96, 17.69], [-0.0, 2.96, 19.78], [1.48, 4.44, 19.78], [1.48, 4.44, 21.87], [-0.0, 2.96, 21.88], [-0.0, 2.96, 23.98], [1.48, 4.44, 23.97], [1.48, 5.49, 46.62], [-0.0, 4.01, 46.62], [1.48, 2.53, 46.62], [-0.0, 1.05, 46.62], [-0.0, 3.9, 44.57], [1.48, 2.43, 44.57], [-0.0, 0.95, 44.57], [1.48, 5.38, 44.57], [1.48, 2.32, 42.51], [-0.0, 0.84, 42.51], [1.48, 5.28, 42.51], [-0.0, 3.8, 42.51], [-0.0, 0.73, 40.46], [1.48, 5.17, 40.46], [-0.0, 3.69, 40.46], [1.48, 2.21, 40.46], [1.48, 5.06, 38.41], [-0.0, 3.58, 38.41], [1.48, 2.1, 38.41], [-0.0, 0.62, 38.41], [-0.0, 3.48, 36.36], [1.48, 2.0, 36.36], [-0.0, 0.52, 36.36], [1.48, 4.96, 36.36], [1.48, 1.89, 34.31], [-0.0, 0.41, 34.31], [1.48, 4.85, 34.31], [-0.0, 3.37, 34.31], [-0.0, 0.3, 32.25], [1.48, 4.74, 32.25], [-0.0, 3.26, 32.25], [1.48, 1.78, 32.25], [1.48, 4.64, 30.2], [-0.0, 3.16, 30.2], [1.48, 1.68, 30.2], [-0.0, 0.2, 30.2], [-0.0, 3.06, 28.13], [1.48, 1.59, 28.12], [-0.0, 0.1, 28.13], [1.48, 4.55, 28.12], [1.48, 1.46, 26.1], [-0.0, 5.92, 26.09], [1.48, 4.42, 26.1], [-0.0, 2.96, 26.09]], "largest_force_eV_per_A": 0.075}, "run_times": ["structure search with the learned potential PET-MAD and D3 (80 atoms): 71 s on 16 vCPUs (AMD EPYC).", "r²SCAN+rVV10 potentials and edges of a bulk crystal in our DFT code, 2 runs (2 to 4 atoms): 5 to 6 s each on 16 vCPUs (AMD EPYC, Intel Xeon).", "HSE06 band edges of a bulk crystal in our DFT code, 2 runs (2 to 4 atoms): 4 to 26 s each on 16 vCPUs (AMD EPYC, Intel Xeon).", "r²SCAN+rVV10 relaxation of a slab in our DFT code, 3 runs (36 to 80 atoms): 31 to 820 s each on 16 vCPUs (AMD EPYC).", "r²SCAN+rVV10 single point of a slab in our DFT code, 3 runs (36 to 80 atoms): 9 to 307 s each on 16 vCPUs (AMD EPYC, Intel Xeon)."]}